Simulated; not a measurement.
{"material": "P-3m1 ZrS₂(0001) on R3m Ga₃PO₇(11-20)", "family": "junctions of semiconductors and insulators", "design": {"substrate": "Ga3PO7", "film": "ZrS2", "fit": 1}, "method": "One abrupt interface between two stoichiometric slabs in vacuum, at 0 K, with the film strained to the substrate. Indices are on the axes of each space group's standard setting. Each crystal was relaxed beforehand in r²SCAN+rVV10 in VASP. The learned potential PET-MAD ranked its faces and endings, and with D3 chose the arrangement, and but for magnetic metals and some other magnets set the film's thinning and inner displacements and each slab's far face, which DFT holds as they are. r²SCAN+rVV10 in our DFT code (PAW, 480 eV, dipole correction) relaxed up to 6 Å on each side of the interface, and the same atoms of each slab alone, for up to three pairs of endings. The values are those of the pair with the highest work of separation less the cost of its two cuts, which is the potential's less what the bare slabs gain in DFT. Band edges are those of the unstrained bulk crystals in HSE06, plus any spin–orbit shift from r²SCAN in VASP, lined up by the atoms' potentials in each slab's middle, and followed to the interface along any field there.", "check_against_measurements": {"summary": "The valence offsets were compared with published measurements on 103 pairs, whatever face was measured, and the conduction offsets on 40, many of them derived from measured gaps. They were 0.91 and 0.93 eV off (root mean square). Half of the valence offsets were within 0.38 eV, but 19 missed by over 1 eV, and the worst by 3.9 eV. Sorted afterwards, those with a face that is said to be made neutral by a partly filled plane, or with a warning of a field, did no better than predicting no change, and those with a gap of over 6 eV were about 1.2 eV off. The work and the dipole are unchecked. About a fifth of the library was added after this comparison: most of its magnets, ordered alloys and semimetals, every crystal of over 24 atoms, and those with Pr, Nd or a noble gas.", "properties": {"valence offset": {"bar": "missed, with a mean error in a change of 0.92 eV, against a bar of 0.35 and 1.76 for predicting no change", "least_change_taken_as_resolved": "0.95 eV"}, "conduction offset": {"bar": "missed, with a mean error in a change of 0.70 eV, against a bar of 0.35 and 1.42 for predicting no change", "least_change_taken_as_resolved": "0.95 eV"}}}, "warnings": ["Nothing tests how far the two crystals would react in time, or whether this interface could be grown. Other faces, endings or oxygen contents can give very different values."], "caution": "Some of these results are doubtful; see the notes after them.", "substrate": {"formula": "Ga3PO7", "space_group": "R3m", "lattice_lengths_A": [7.89, 7.89, 6.735], "face": "(11-20)", "cells_in_the_ending": 1, "outer_planes_before_relaxing": "GaO₂, GaPO₃ at 1.5 Å, GaO₂ at 3.0 Å", "on_the_relaxed_bare_face": "each element's outermost atom lies at a depth of 0.0 Å for O, 0.4 Å for Ga and 1.9 Å for P", "hse06_gap_eV": 5.47, "r2scan_rvv10_gap_without_spin_orbit_coupling_eV": 4.2, "spin_orbit_coupling_included": true, "bare_ionisation_energy_eV": 9.83, "bare_electron_affinity_eV": 4.36}, "film": {"formula": "ZrS2", "space_group": "P-3m1", "lattice_lengths_A": [3.678, 3.678, 5.856], "face": "(0001)", "cells_in_the_ending": 1, "outer_planes_before_relaxing": "S, Zr at 1.4 Å, S at 2.9 Å", "on_the_relaxed_bare_face": "each element's outermost atom lies at a depth of 0.0 Å for S and 1.4 Å for Zr", "note": "The lattice lengths are the unstrained crystal's, and the bare levels the strained film's.", "hse06_gap_eV": 1.67, "r2scan_rvv10_gap_without_spin_orbit_coupling_eV": 1.17, "spin_orbit_coupling_included": true, "bare_ionisation_energy_eV": 6.93, "bare_electron_affinity_eV": 5.26}, "fit": "5 cells of ZrS₂(0001) on 2 of Ga₃PO₇(11-20), with [1-100] along [1-102], in 61.4 Å² and 170 atoms; the film is strained by +4.5% and +0.3% in the plane and −1.3% along its normal", "values": {"valence_offset_eV": 2.36, "conduction_offset_eV": -1.44, "work_of_separation_J_per_m2": 0.88, "shortest_distance_across_A": 1.91, "interface_dipole_eV": -0.54, "alignment": "straddling (type I), with the lower conduction edge in ZrS₂ and the higher valence edge in ZrS₂"}, "standard_errors": {}, "definitions": {"valence_offset_eV": "The film's valence edge less the substrate's.", "conduction_offset_eV": "The film's conduction edge less the substrate's.", "work_of_separation_J_per_m2": "The energy to part the interface into two relaxed slabs, with the film still strained.", "shortest_distance_across_A": "The shortest distance between an atom of the substrate and one of the film.", "interface_dipole_eV": "How far joining raises the film's levels against the substrate's, from where a common vacuum level puts them."}, "search": ["the learned potential PET-MAD, with D3's dispersion, relaxed 32 placings of 2 pairs of endings, and has a work of separation of 0.83 J/m² for this one", "Ga₃PO₇ ends, before relaxing and in one cell of its face, in GaO₂, GaPO₃ at 1.5 Å, GaO₂ at 3.0 Å", "ZrS₂ ends, before relaxing and in one cell of its face, in S, Zr at 1.4 Å, S at 2.9 Å"], "other_endings": ["in the same DFT with Ga₃PO₇ ending in Ga, O₂ at 1.0 Å, GaPO₃ at 2.4 Å, which ranks 0.71 J/m² behind: valence offset +0.81 eV, conduction offset −2.98 eV, dipole −2.16 eV and work of separation 0.38 J/m², with a bare ionisation energy of 9.90 eV for Ga₃PO₇ and Zr–O nearest across (its joined cell's furthest atom, of Zr, moved 1.42 Å; less sure, for a rearranged joined cell and a rearranged bare slab)"], "bonding": "shortest distance across 1.91 Å (Zr–O, the film's atom first); contacts within 1.17 times their covalent radii and 0.7 Å of both atoms' shortest: Zr–O 4.9 per nm² at 1.91–2.16 Å, S–Ga 6.5 per nm² at 2.25–2.44 Å", "structure": {"cell_A": [[-2.101, 6.041, 0.0], [-8.056, -6.041, 0.0], [0.0, 0.0, 56.0]], "symbols": "Ga O O Ga P O O O O O Ga Ga O O Ga P O O O O O Ga Ga O O Ga P O O O O O Ga Ga O O Ga P O O O O O Ga Ga O O Ga P O O O O O Ga Ga O O Ga P O O O O O Ga Ga O O Ga P O O O O O Ga Ga O O Ga P O O O O O Ga Ga O O Ga P O O O O O Ga Ga O O Ga P O O O O O Ga S Zr S S Zr S S Zr S S Zr S S Zr S S Zr S S Zr S S Zr S S Zr S S Zr S S Zr S S Zr S S Zr S S Zr S S Zr S S Zr S S Zr S S Zr S S Zr S S Zr S", "substrate_atoms": 110, "positions_from_the_learned_potential_A": [[-1.0, 0.81, 8.01], [-4.81, -0.45, 7.53], [-2.55, 2.17, 7.85], [-3.58, -0.84, 8.86], [-3.65, 2.62, 8.86], [-4.73, 1.51, 9.16], [-2.02, 0.14, 9.38], [-4.5, 3.77, 8.3], [-3.07, 2.86, 10.26], [-4.51, -0.97, 10.55], [-0.76, 0.37, 10.77], [-1.86, 3.46, 11.53], [-5.7, 2.02, 11.63], [-1.9, -0.54, 11.9], [-4.53, 2.24, 13.1], [-2.81, -0.54, 13.1], [-3.5, -1.95, 13.1], [-2.91, 3.16, 13.1], [-3.94, 0.46, 13.1], [-1.97, -0.5, 14.36], [-5.66, 2.01, 14.6], [-1.84, 3.42, 14.64], [-0.79, 0.4, 15.51], [-4.61, -1.01, 15.55], [-3.02, 2.52, 15.78], [-3.48, -0.78, 17.05], [-3.86, 2.48, 17.05], [-4.55, 1.07, 17.05], [-1.86, 0.14, 17.05], [-4.99, 3.49, 17.05], [-3.02, 2.52, 18.31], [-4.61, -1.01, 18.54], [-0.79, 0.4, 18.58], [-1.84, 3.42, 19.45], [-5.66, 2.01, 19.49], [-1.97, -0.5, 19.73], [-4.53, 2.24, 20.99], [-2.81, -0.54, 20.99], [-3.5, -1.95, 20.99], [-2.91, 3.16, 20.99], [-3.94, 0.46, 20.99], [-2.0, -0.53, 22.27], [-5.68, 1.99, 22.48], [-1.84, 3.41, 22.5], [-0.81, 0.37, 23.38], [-4.73, -1.09, 23.6], [-3.12, 2.49, 23.5], [-3.55, -0.71, 25.06], [-3.95, 2.46, 24.76], [-4.65, 1.09, 24.85], [-1.85, 0.14, 24.95], [-4.99, 3.54, 24.91], [-2.96, 2.48, 25.95], [-3.88, -0.52, 26.86], [-0.75, 0.41, 26.44], [-6.08, 0.81, 8.01], [-9.89, -0.45, 7.53], [-5.53, -3.87, 7.85], [-8.66, -0.84, 8.86], [-6.62, -3.42, 8.86], [-7.71, -4.53, 9.16], [-7.09, 0.14, 9.38], [-7.48, -2.27, 8.3], [-6.05, -3.18, 10.26], [-9.59, -0.97, 10.55], [-5.84, 0.37, 10.77], [-4.84, -2.58, 11.53], [-8.68, -4.02, 11.63], [-6.98, -0.54, 11.9], [-7.51, -3.8, 13.1], [-7.88, -0.54, 13.1], [-8.58, -1.95, 13.1], [-5.89, -2.88, 13.1], [-9.01, 0.46, 13.1], [-7.05, -0.5, 14.36], [-8.64, -4.03, 14.6], [-4.82, -2.62, 14.64], [-5.87, 0.4, 15.51], [-9.69, -1.01, 15.55], [-6.0, -3.52, 15.78], [-8.56, -0.78, 17.05], [-6.83, -3.56, 17.05], [-7.53, -4.97, 17.05], [-6.94, 0.14, 17.05], [-7.96, -2.56, 17.05], [-6.0, -3.52, 18.31], [-9.69, -1.01, 18.54], [-5.87, 0.4, 18.58], [-4.82, -2.62, 19.45], [-8.64, -4.03, 19.49], [-7.05, -0.5, 19.73], [-7.51, -3.8, 20.99], [-7.88, -0.54, 20.99], [-8.58, -1.95, 20.99], [-5.89, -2.88, 20.99], [-9.01, 0.46, 20.99], [-7.07, -0.51, 22.29], [-8.67, -4.06, 22.47], [-4.81, -2.63, 22.52], [-5.93, 0.39, 23.47], [-9.73, -1.05, 23.47], [-6.01, -3.76, 23.45], [-8.6, -0.89, 24.96], [-6.75, -3.6, 24.76], [-7.5, -4.98, 24.94], [-7.01, 0.09, 25.13], [-7.83, -2.55, 24.71], [-5.76, -3.38, 25.9], [-9.7, -1.08, 26.45], [-6.85, 1.25, 26.58], [-9.61, -0.65, 48.47], [-7.46, -1.05, 47.07], [-8.17, 0.98, 45.67], [-9.65, -0.61, 42.72], [-7.48, -1.0, 41.32], [-8.19, 1.03, 39.92], [-9.65, -0.61, 36.94], [-7.48, -1.0, 35.54], [-8.19, 1.03, 34.14], [-9.66, -0.64, 31.21], [-7.33, -0.81, 30.4], [-8.15, 0.71, 28.54], [-3.1, -1.86, 48.47], [-3.04, 3.78, 47.07], [-1.65, -0.23, 45.67], [-3.13, -1.81, 42.72], [-3.07, 3.83, 41.32], [-1.68, -0.18, 39.92], [-3.13, -1.81, 36.94], [-3.07, 3.83, 35.54], [-1.68, -0.18, 34.14], [-3.43, -1.56, 30.75], [-2.52, 3.36, 27.63], [-1.51, -0.58, 28.43], [-2.33, 1.76, 48.47], [-8.23, -4.68, 47.07], [-8.94, -2.64, 45.67], [-2.36, 1.81, 42.72], [-8.25, -4.62, 41.32], [-8.97, -2.6, 39.92], [-2.36, 1.81, 36.94], [-8.25, -4.62, 35.54], [-8.97, -2.6, 34.14], [-2.64, 2.07, 29.85], [-8.28, -4.81, 29.85], [-8.33, -3.63, 27.52], [-6.74, -3.07, 48.47], [-6.68, 2.57, 47.07], [-5.3, -1.43, 45.67], [-6.78, -3.02, 42.72], [-4.61, -3.42, 41.32], [-5.32, -1.39, 39.92], [-6.78, -3.02, 36.94], [-4.61, -3.42, 35.54], [-5.32, -1.39, 34.14], [-7.01, -3.16, 31.3], [-4.79, -3.3, 29.98], [-6.02, -1.64, 28.43], [-5.97, 0.55, 48.47], [-3.81, 0.16, 47.07], [-4.53, 2.19, 45.67], [-6.01, 0.6, 42.72], [-3.84, 0.21, 41.32], [-4.55, 2.23, 39.92], [-6.01, 0.6, 36.94], [-3.84, 0.21, 35.54], [-4.55, 2.23, 34.14], [-5.8, 0.83, 31.22], [-4.04, -0.06, 28.7], [-5.27, 2.16, 27.92]], "relaxed_positions_A": [[-1.0, 0.81, 8.01], [-4.81, -0.45, 7.53], [-2.55, 2.17, 7.85], [-3.58, -0.84, 8.86], [-3.65, 2.62, 8.86], [-4.73, 1.51, 9.16], [-2.02, 0.14, 9.38], [-4.5, 3.77, 8.3], [-3.07, 2.86, 10.26], [-4.51, -0.97, 10.55], [-0.76, 0.37, 10.77], [-1.86, 3.46, 11.53], [-5.7, 2.02, 11.63], [-1.9, -0.54, 11.9], [-4.53, 2.24, 13.1], [-2.81, -0.54, 13.1], [-3.5, -1.95, 13.1], [-2.91, 3.16, 13.1], [-3.94, 0.46, 13.1], [-1.97, -0.5, 14.36], [-5.66, 2.01, 14.6], [-1.84, 3.42, 14.64], [-0.79, 0.4, 15.51], [-4.61, -1.01, 15.55], [-3.02, 2.52, 15.78], [-3.48, -0.78, 17.05], [-3.86, 2.48, 17.05], [-4.55, 1.07, 17.05], [-1.86, 0.14, 17.05], [-4.99, 3.49, 17.05], [-3.02, 2.52, 18.31], [-4.61, -1.01, 18.54], [-0.79, 0.4, 18.58], [-1.84, 3.42, 19.45], [-5.66, 2.01, 19.49], [-1.97, -0.5, 19.73], [-4.53, 2.24, 20.99], [-2.81, -0.54, 20.99], [-3.5, -1.95, 20.99], [-2.91, 3.16, 20.99], [-3.94, 0.46, 20.99], [-1.99, -0.52, 22.27], [-5.68, 1.98, 22.47], [-1.84, 3.41, 22.5], [-0.81, 0.38, 23.39], [-4.73, -1.08, 23.58], [-3.13, 2.49, 23.48], [-3.55, -0.71, 25.04], [-3.96, 2.47, 24.74], [-4.65, 1.09, 24.84], [-1.86, 0.14, 24.95], [-5.01, 3.54, 24.89], [-2.98, 2.5, 25.93], [-3.88, -0.51, 26.84], [-0.76, 0.41, 26.44], [-6.08, 0.81, 8.01], [-9.89, -0.45, 7.53], [-5.53, -3.87, 7.85], [-8.66, -0.84, 8.86], [-6.62, -3.42, 8.86], [-7.71, -4.53, 9.16], [-7.09, 0.14, 9.38], [-7.48, -2.27, 8.3], [-6.05, -3.18, 10.26], [-9.59, -0.97, 10.55], [-5.84, 0.37, 10.77], [-4.84, -2.58, 11.53], [-8.68, -4.02, 11.63], [-6.98, -0.54, 11.9], [-7.51, -3.8, 13.1], [-7.88, -0.54, 13.1], [-8.58, -1.95, 13.1], [-5.89, -2.88, 13.1], [-9.01, 0.46, 13.1], [-7.05, -0.5, 14.36], [-8.64, -4.03, 14.6], [-4.82, -2.62, 14.64], [-5.87, 0.4, 15.51], [-9.69, -1.01, 15.55], [-6.0, -3.52, 15.78], [-8.56, -0.78, 17.05], [-6.83, -3.56, 17.05], [-7.53, -4.97, 17.05], [-6.94, 0.14, 17.05], [-7.96, -2.56, 17.05], [-6.0, -3.52, 18.31], [-9.69, -1.01, 18.54], [-5.87, 0.4, 18.58], [-4.82, -2.62, 19.45], [-8.64, -4.03, 19.49], [-7.05, -0.5, 19.73], [-7.51, -3.8, 20.99], [-7.88, -0.54, 20.99], [-8.58, -1.95, 20.99], [-5.89, -2.88, 20.99], [-9.01, 0.46, 20.99], [-7.07, -0.51, 22.28], [-8.67, -4.06, 22.46], [-4.81, -2.63, 22.52], [-5.94, 0.39, 23.48], [-9.73, -1.05, 23.46], [-6.02, -3.76, 23.44], [-8.6, -0.89, 24.95], [-6.76, -3.6, 24.75], [-7.51, -4.98, 24.93], [-7.02, 0.11, 25.11], [-7.83, -2.54, 24.69], [-5.76, -3.37, 25.89], [-9.71, -1.08, 26.43], [-6.85, 1.27, 26.57], [-9.64, -0.67, 48.54], [-7.48, -1.07, 47.14], [-8.2, 0.96, 45.74], [-9.68, -0.63, 42.8], [-7.51, -1.02, 41.4], [-8.22, 1.01, 39.99], [-9.68, -0.63, 37.02], [-7.51, -1.02, 35.62], [-8.22, 1.01, 34.21], [-9.67, -0.64, 31.24], [-7.36, -0.84, 30.41], [-8.16, 0.69, 28.55], [-3.12, -1.88, 48.54], [-3.07, 3.76, 47.14], [-1.68, -0.24, 45.74], [-3.16, -1.83, 42.8], [-3.1, 3.81, 41.4], [-1.71, -0.2, 39.99], [-3.16, -1.83, 37.02], [-3.1, 3.81, 35.62], [-1.71, -0.2, 34.21], [-3.42, -1.58, 30.76], [-2.52, 3.37, 27.61], [-1.49, -0.59, 28.45], [-2.35, 1.74, 48.54], [-8.25, -4.7, 47.14], [-8.97, -2.66, 45.74], [-2.39, 1.79, 42.8], [-8.28, -4.64, 41.4], [-8.99, -2.62, 39.99], [-2.39, 1.79, 37.02], [-8.28, -4.64, 35.62], [-8.99, -2.62, 34.21], [-2.63, 2.06, 29.83], [-8.26, -4.82, 29.85], [-8.32, -3.62, 27.51], [-6.77, -3.09, 48.54], [-6.71, 2.55, 47.14], [-5.32, -1.45, 45.74], [-6.8, -3.04, 42.8], [-4.64, -3.43, 41.4], [-5.35, -1.41, 39.99], [-6.8, -3.04, 37.02], [-4.64, -3.43, 35.62], [-5.35, -1.41, 34.21], [-6.99, -3.18, 31.31], [-4.76, -3.32, 29.98], [-6.01, -1.67, 28.45], [-6.0, 0.53, 48.54], [-3.84, 0.14, 47.14], [-4.55, 2.17, 45.74], [-6.03, 0.58, 42.8], [-3.87, 0.19, 41.4], [-4.58, 2.21, 39.99], [-6.03, 0.58, 37.02], [-3.87, 0.19, 35.62], [-4.58, 2.21, 34.21], [-5.85, 0.79, 31.26], [-4.03, -0.08, 28.69], [-5.27, 2.15, 27.92]], "largest_force_eV_per_A": 0.036}, "notes_on_the_results": {"warnings": ["The joined cell has rearranged, moving an atom of Ga in Ga₃PO₇ by 1.3 Å and an atom of Zr in ZrS₂ by 2.3 Å, and another search could end elsewhere.", "The crystals have begun to react or mix, and the values include that. These atoms have lost at least half of their shortest bonds to their own crystal, and are bonded to the other: 1 O of Ga₃PO₇ (from Ga to Zr).", "Alone, the slab of Ga₃PO₇ has rearranged, moving an atom of Ga by 2.0 Å. Its bare levels are that slab's, and the work is measured against it."]}, "run_times": ["structure search with the learned potential PET-MAD and D3 (170 atoms): 1,001 s on 16 vCPUs (AMD EPYC).", "r²SCAN+rVV10 potentials and edges of a bulk crystal in our DFT code, 2 runs (3 to 11 atoms): 11 to 20 s each on 16 vCPUs (AMD EPYC, Intel Xeon).", "HSE06 band edges of a bulk crystal in our DFT code, 2 runs (3 to 11 atoms): 8 to 11 s each on 16 vCPUs (AMD EPYC).", "r²SCAN+rVV10 relaxation of a slab in our DFT code, 5 runs (60 to 170 atoms): 33 to 675 s each on 16 vCPUs (AMD EPYC).", "r²SCAN+rVV10 single point of a slab in our DFT code, 5 runs (60 to 170 atoms): 19 to 211 s each on 16 vCPUs (AMD EPYC)."]}